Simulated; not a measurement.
{"formula": "La5Sn2As", "space_group": "I4/mcm", "property": "a calculation that gave no result", "of": {"calculation": "magnetocrystalline anisotropy", "settings": {"functional": "r2SCAN", "self-consistent": false}}, "method": {"name": "magnetocrystalline anisotropy, for the crystal as relaxed in r²SCAN", "program": "dft"}, "notes": ["The remaining notes are on the crystal's structure and ground state.", "r²SCAN can give a metal moments that are too large, or that the real one lacks, and can choose the wrong order."], "caution": "The crystal's structure or ground state is in some doubt; see the notes after the results.", "structure": {"cell": {"a": 8.453, "c": 14.065}, "sites": [["La", "4c", 0, 0, 0], ["La", "16l", 0.1684, 0.6684, 0.1542], ["Sn", "8h", 0.3706, 0.8706, 0], ["As", "4a", 0, 0, 0.25]], "relaxed_in": "r²SCAN", "starting_structure": "a guess, made by putting other elements into a known structure and scaling its cell"}, "ground_state": {"method": "r²SCAN", "program": "dft", "energy_above_hull_meV_per_atom": 125, "magnetic_order": "ferromagnetic", "kind_of_order_is_decided_in_this_method": false}, "notes_on_the_results": {"notes": ["The anisotropy is not settled, since the spins' response to spin–orbit coupling could not be solved.", "The remaining notes are on the crystal's structure and ground state.", "The magnetic order is undecided, since the lowest states are too close to rank with confidence."]}, "run_times": {"this_calculation": ["r²SCAN single point with force-theorem magnetic anisotropy, stopped by an error (16 atoms, 75 k-points, spin-polarised): 2.2 min on 16 vCPUs (Intel Xeon)."]}}